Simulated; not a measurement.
{"material": "P4/nmm PrOCl(001) on I4/mmm Bi₂O₂Se(103)", "family": "junctions of semiconductors and insulators", "design": {"substrate": "Bi2O2Se", "film": "PrOCl", "fit": 1}, "method": "One abrupt interface between two stoichiometric slabs in vacuum, at 0 K, with the film strained to the substrate. Indices are on the axes of each space group's standard setting. Each crystal was relaxed beforehand in r²SCAN+rVV10 in VASP. The learned potential PET-MAD ranked its faces and endings, and with D3 chose the arrangement, and but for magnetic metals and some other magnets set the film's thinning and inner displacements and each slab's far face, which DFT holds as they are. r²SCAN+rVV10 in our DFT code (PAW, 480 eV, dipole correction) relaxed up to 6 Å on each side of the interface, and the same atoms of each slab alone, for up to three pairs of endings. The values are those of the pair with the highest work of separation less the cost of its two cuts, which is the potential's less what the bare slabs gain in DFT. Band edges are those of the unstrained bulk crystals in HSE06, plus any spin–orbit shift, lined up by the atoms' potentials in each slab's middle, and followed to the interface along any field there. The spin–orbit shifts of Bi₂O₂Se are HSE06's own, on that build. They're how far the whole zone's edges move, against the mean potential, when the coupling is turned on. The spin–orbit shifts of PrOCl are from r²SCAN in VASP.", "check_against_measurements": {"summary": "The valence offsets were compared with published measurements on 103 pairs, whatever face was measured, and the conduction offsets on 40, many of them derived from measured gaps. They were 0.91 and 0.93 eV off (root mean square). Half of the valence offsets were within 0.38 eV, but 19 missed by over 1 eV, and the worst by 3.9 eV. Sorted afterwards, those with a face that is said to be made neutral by a partly filled plane, or with a warning of a field, did no better than predicting no change, and those with a gap of over 6 eV were about 1.2 eV off. The work and the dipole are unchecked. About a fifth of the library was added after this comparison: most of its magnets, ordered alloys and semimetals, every crystal of over 24 atoms, and those with Pr, Nd or a noble gas.", "properties": {"valence offset": {"bar": "missed, with a mean error in a change of 0.92 eV, against a bar of 0.35 and 1.76 for predicting no change", "least_change_taken_as_resolved": "0.95 eV"}, "conduction offset": {"bar": "missed, with a mean error in a change of 0.70 eV, against a bar of 0.35 and 1.42 for predicting no change", "least_change_taken_as_resolved": "0.95 eV"}}}, "known_limit": "Our DFT code often warns that a k-mesh, which is shifted off Γ, lacks the crystal's symmetry. For 107 bulk crystals with that warning, the HSE06 gaps were within 0.1 eV of VASP's. Its effect on the slabs is untested.", "warnings": ["The 4f electrons of Pr are held in the core, as for a trivalent atom, by pslibrary's PAW files with an added f projector that was set by agreement with VASP.", "In real PrOCl, 4f levels can lie inside this gap, which may then be narrower by over 1 eV, with a higher valence edge, and neither code has them.", "Nothing tests how far the two crystals would react in time, or whether this interface could be grown. Other faces, endings or oxygen contents can give very different values."], "caution": "Some of these results are doubtful; see the notes after them.", "substrate": {"formula": "Bi2O2Se", "space_group": "I4/mmm", "lattice_lengths_A": [3.884, 3.884, 12.224], "face": "(103)", "cells_in_the_ending": 1, "outer_planes_before_relaxing": "O, BiSe at 0.6 Å, Bi at 0.9 Å, O at 1.4 Å", "on_the_relaxed_bare_face": "each element's outermost atom lies at a depth of 0.0 Å for O, 0.6 Å for Bi and 0.8 Å for Se", "hse06_gap_eV": 0.86, "r2scan_rvv10_gap_without_spin_orbit_coupling_eV": 0.85, "spin_orbit_coupling_included": true, "bare_ionisation_energy_eV": 5.48, "bare_electron_affinity_eV": 4.62}, "film": {"formula": "PrOCl", "space_group": "P4/nmm", "lattice_lengths_A": null, "face": "(001)", "cells_in_the_ending": 1, "outer_planes_before_relaxing": "Cl, Pr at 1.3 Å, O₂ at 2.5 Å", "on_the_relaxed_bare_face": "each element's outermost atom lies at a depth of 0.0 Å for Cl, 1.4 Å for Pr and 2.6 Å for O", "note": "The lattice lengths are the unstrained crystal's, and the bare levels the strained film's.", "hse06_gap_eV": 5.89, "r2scan_rvv10_gap_without_spin_orbit_coupling_eV": 4.99, "spin_orbit_coupling_included": true, "bare_ionisation_energy_eV": 8.01, "bare_electron_affinity_eV": 2.11}, "fit": null, "values": {"valence_offset_eV": -2.03, "conduction_offset_eV": 3.0, "work_of_separation_J_per_m2": 0.5, "shortest_distance_across_A": 2.92, "interface_dipole_eV": 0.5, "alignment": "straddling (type I), with the lower conduction edge in Bi₂O₂Se and the higher valence edge in Bi₂O₂Se"}, "standard_errors": {}, "definitions": {"valence_offset_eV": "The film's valence edge less the substrate's.", "conduction_offset_eV": "The film's conduction edge less the substrate's.", "work_of_separation_J_per_m2": "The energy to part the interface into two relaxed slabs, with the film still strained.", "shortest_distance_across_A": "The shortest distance between an atom of the substrate and one of the film.", "interface_dipole_eV": "How far joining raises the film's levels against the substrate's, from where a common vacuum level puts them."}, "search": ["the learned potential PET-MAD, with D3's dispersion, relaxed 32 placings, and has a work of separation of 0.52 J/m² for this one", "Bi₂O₂Se ends, before relaxing and in one cell of its face, in O, BiSe at 0.6 Å, Bi at 0.9 Å, O at 1.4 Å", "PrOCl ends, before relaxing and in one cell of its face, in Cl, Pr at 1.3 Å, O₂ at 2.5 Å", "the potential has no spin, and was given La in place of Pr"], "other_endings": [], "bonding": "shortest distance across 2.92 Å (Pr–O, the film's atom first); contacts within 1.17 times their covalent radii and 0.7 Å of both atoms' shortest: Pr–O 3.0 per nm² at 2.92–2.93 Å", "structure": {"cell_A": [[3.884, 0.0, 0.0], [0.0, 16.889, 0.0], [0.0, 0.0, 56.0]], "symbols": "O Bi Se Bi O O Bi Se Bi O O Bi Se Bi O O Bi Se Bi O O Bi Se Bi O O Bi Se Bi O O Bi Se Bi O O Bi Se Bi O O Bi Se Bi O O Bi Se Bi O O Bi Se Bi O O Bi Se Bi O O Bi Se Bi O O Bi Se Bi O O Bi Se Bi O O Bi Se Bi O Cl Pr O O Pr Cl Cl Pr O O Pr Cl Cl Pr O O Pr Cl Cl Pr O O Pr Cl Cl Pr O O Pr Cl Cl Pr O O Pr Cl Cl Pr O O Pr Cl Cl Pr O O Pr Cl Cl Pr O O Pr Cl Cl Pr O O Pr Cl Cl Pr O O Pr Cl Cl Pr O O Pr Cl", "substrate_atoms": 80, "positions_from_the_learned_potential_A": [[1.91, 6.69, 7.03], [1.92, 4.45, 7.56], [3.87, 1.99, 7.82], [3.8, 7.52, 7.86], [3.86, 5.38, 8.37], [1.93, 4.14, 9.75], [1.94, 1.85, 10.16], [1.97, 7.63, 10.39], [3.87, 4.98, 10.71], [3.88, 2.8, 11.17], [1.94, 1.41, 12.54], [3.88, 7.6, 13.07], [1.94, 4.96, 13.24], [3.88, 2.32, 13.41], [3.88, 0.07, 13.94], [3.88, 7.17, 15.35], [3.88, 4.92, 15.89], [1.94, 2.28, 16.05], [1.94, 8.08, 16.22], [1.94, 5.83, 16.76], [3.88, 4.49, 18.16], [3.88, 2.24, 18.7], [3.88, 8.04, 18.86], [1.94, 5.4, 19.03], [1.94, 3.15, 19.57], [3.88, 1.81, 20.97], [1.94, 8.0, 21.51], [3.88, 5.36, 21.68], [1.94, 2.72, 21.84], [1.94, 0.47, 22.38], [1.86, 7.54, 23.74], [1.74, 5.32, 24.23], [3.86, 2.67, 24.59], [2.09, 0.04, 24.72], [3.72, 6.19, 25.12], [1.67, 4.89, 26.55], [1.38, 2.78, 27.23], [0.09, 16.7, 27.11], [3.58, 5.91, 27.32], [3.51, 3.61, 28.23], [3.86, 15.13, 7.03], [3.86, 12.89, 7.56], [1.93, 10.44, 7.82], [1.86, 15.97, 7.86], [1.92, 13.82, 8.37], [3.88, 12.58, 9.75], [3.88, 10.29, 10.16], [0.03, 16.08, 10.39], [1.93, 13.43, 10.71], [1.93, 11.24, 11.17], [3.88, 9.85, 12.54], [1.94, 16.04, 13.07], [3.88, 13.4, 13.24], [1.94, 10.76, 13.41], [1.94, 8.51, 13.94], [1.94, 15.61, 15.35], [1.94, 13.36, 15.89], [3.88, 10.72, 16.05], [3.88, 16.53, 16.22], [3.88, 14.27, 16.76], [1.94, 12.93, 18.16], [1.94, 10.68, 18.7], [1.94, 16.49, 18.86], [3.88, 13.85, 19.03], [3.88, 11.59, 19.57], [1.94, 10.25, 20.97], [3.88, 16.44, 21.51], [1.94, 13.81, 21.68], [3.88, 11.17, 21.84], [3.88, 8.91, 22.38], [0.08, 15.98, 23.74], [0.21, 13.76, 24.23], [1.97, 11.11, 24.59], [3.74, 8.49, 24.72], [2.11, 14.63, 25.12], [0.27, 13.33, 26.56], [0.58, 11.23, 27.23], [1.86, 8.26, 27.11], [2.25, 14.36, 27.32], [2.32, 12.06, 28.24], [2.91, 3.67, 48.97], [0.97, 1.56, 47.54], [0.97, 3.68, 46.32], [2.91, 1.56, 46.28], [2.91, 3.68, 45.07], [0.97, 1.56, 43.69], [2.91, 3.67, 41.95], [0.97, 1.56, 40.61], [0.97, 3.67, 39.42], [2.91, 1.56, 39.36], [2.91, 3.68, 38.18], [0.97, 1.56, 36.84], [2.91, 3.67, 35.1], [1.01, 1.59, 33.72], [1.04, 3.67, 32.45], [2.97, 1.57, 32.48], [3.02, 3.65, 31.15], [1.14, 1.49, 29.97], [2.91, 16.34, 48.97], [0.97, 14.23, 47.54], [0.97, 16.34, 46.32], [2.91, 14.23, 46.28], [2.91, 16.34, 45.07], [0.97, 14.23, 43.69], [2.91, 16.34, 41.95], [0.97, 14.23, 40.61], [0.97, 16.34, 39.42], [2.91, 14.23, 39.36], [2.91, 16.34, 38.18], [0.97, 14.23, 36.84], [2.91, 16.34, 35.1], [0.93, 14.2, 33.7], [0.98, 16.35, 32.54], [2.86, 14.22, 32.45], [2.92, 16.36, 31.3], [0.77, 14.29, 29.95], [2.91, 12.12, 48.97], [0.97, 10.01, 47.54], [0.97, 12.12, 46.32], [2.91, 10.01, 46.28], [2.91, 12.12, 45.07], [0.97, 10.01, 43.69], [2.91, 12.12, 41.95], [0.97, 10.01, 40.61], [0.97, 12.12, 39.42], [2.91, 10.01, 39.36], [2.91, 12.12, 38.18], [0.97, 10.01, 36.84], [2.91, 12.12, 35.1], [0.93, 10.04, 33.72], [0.91, 12.11, 32.45], [2.86, 10.02, 32.47], [2.8, 12.09, 31.15], [0.8, 9.93, 29.96], [2.91, 7.9, 48.97], [0.97, 5.78, 47.54], [0.97, 7.9, 46.32], [2.91, 5.79, 46.28], [2.91, 7.9, 45.07], [0.97, 5.79, 43.69], [2.91, 7.9, 41.95], [0.97, 5.79, 40.61], [0.97, 7.9, 39.42], [2.91, 5.79, 39.36], [2.91, 7.9, 38.18], [0.97, 5.79, 36.84], [2.91, 7.9, 35.1], [1.01, 5.76, 33.7], [0.97, 7.9, 32.55], [2.96, 5.78, 32.45], [2.9, 7.91, 31.3], [1.17, 5.84, 29.95]], "relaxed_positions_A": [[1.91, 6.69, 7.03], [1.92, 4.45, 7.56], [3.87, 1.99, 7.82], [3.8, 7.52, 7.86], [3.86, 5.38, 8.37], [1.93, 4.14, 9.75], [1.94, 1.85, 10.16], [1.97, 7.63, 10.39], [3.87, 4.98, 10.71], [3.88, 2.8, 11.17], [1.94, 1.41, 12.54], [3.88, 7.6, 13.07], [1.94, 4.96, 13.24], [3.88, 2.32, 13.41], [3.88, 0.07, 13.94], [3.88, 7.17, 15.35], [3.88, 4.92, 15.89], [1.94, 2.28, 16.05], [1.94, 8.08, 16.22], [1.94, 5.83, 16.76], [3.88, 4.49, 18.16], [3.88, 2.24, 18.7], [3.88, 8.04, 18.86], [1.94, 5.4, 19.03], [1.94, 3.15, 19.57], [3.88, 1.81, 20.97], [1.94, 8.0, 21.51], [3.88, 5.36, 21.68], [1.94, 2.72, 21.84], [1.94, 0.47, 22.38], [1.86, 7.54, 23.74], [1.73, 5.33, 24.27], [3.85, 2.67, 24.62], [2.11, 0.05, 24.72], [3.71, 6.19, 25.15], [1.67, 4.88, 26.58], [1.35, 2.79, 27.27], [0.11, 16.71, 27.11], [3.58, 5.92, 27.35], [3.51, 3.61, 28.29], [3.86, 15.13, 7.03], [3.86, 12.89, 7.56], [1.93, 10.44, 7.82], [1.86, 15.97, 7.86], [1.92, 13.82, 8.37], [3.88, 12.58, 9.75], [3.88, 10.29, 10.16], [0.03, 16.08, 10.39], [1.93, 13.43, 10.71], [1.93, 11.24, 11.17], [3.88, 9.85, 12.54], [1.94, 16.04, 13.07], [3.88, 13.4, 13.24], [1.94, 10.76, 13.41], [1.94, 8.51, 13.94], [1.94, 15.61, 15.35], [1.94, 13.36, 15.89], [3.88, 10.72, 16.05], [3.88, 16.53, 16.22], [3.88, 14.27, 16.76], [1.94, 12.93, 18.16], [1.94, 10.68, 18.7], [1.94, 16.49, 18.86], [3.88, 13.85, 19.03], [3.88, 11.59, 19.57], [1.94, 10.25, 20.97], [3.88, 16.44, 21.51], [1.94, 13.81, 21.68], [3.88, 11.17, 21.84], [3.88, 8.91, 22.38], [0.08, 15.98, 23.74], [0.21, 13.78, 24.27], [1.97, 11.11, 24.62], [3.72, 8.5, 24.72], [2.11, 14.63, 25.15], [0.27, 13.33, 26.59], [0.6, 11.23, 27.27], [1.83, 8.26, 27.11], [2.25, 14.37, 27.35], [2.32, 12.06, 28.3], [2.91, 3.68, 48.9], [0.97, 1.57, 47.48], [0.97, 3.68, 46.26], [2.92, 1.57, 46.22], [2.91, 3.68, 45.0], [0.97, 1.57, 43.62], [2.91, 3.68, 41.88], [0.97, 1.57, 40.54], [0.97, 3.68, 39.35], [2.91, 1.57, 39.3], [2.91, 3.68, 38.11], [0.97, 1.57, 36.77], [2.91, 3.68, 35.03], [1.02, 1.59, 33.7], [1.05, 3.67, 32.46], [2.97, 1.58, 32.46], [3.02, 3.65, 31.18], [1.16, 1.48, 29.99], [2.91, 16.34, 48.9], [0.97, 14.23, 47.48], [0.97, 16.35, 46.26], [2.92, 14.23, 46.22], [2.91, 16.35, 45.0], [0.97, 14.23, 43.62], [2.91, 16.35, 41.88], [0.97, 14.23, 40.54], [0.97, 16.35, 39.35], [2.91, 14.23, 39.3], [2.91, 16.35, 38.11], [0.97, 14.23, 36.77], [2.91, 16.35, 35.03], [0.92, 14.2, 33.68], [0.97, 16.35, 32.56], [2.86, 14.22, 32.43], [2.92, 16.36, 31.33], [0.73, 14.31, 29.95], [2.91, 12.12, 48.9], [0.97, 10.01, 47.48], [0.97, 12.12, 46.26], [2.92, 10.01, 46.22], [2.91, 12.13, 45.0], [0.97, 10.01, 43.62], [2.91, 12.12, 41.88], [0.97, 10.01, 40.54], [0.97, 12.12, 39.35], [2.91, 10.01, 39.3], [2.91, 12.12, 38.11], [0.97, 10.01, 36.77], [2.91, 12.12, 35.03], [0.92, 10.04, 33.7], [0.89, 12.12, 32.45], [2.85, 10.03, 32.46], [2.8, 12.1, 31.18], [0.78, 9.93, 29.99], [2.91, 7.9, 48.9], [0.97, 5.79, 47.48], [0.97, 7.9, 46.26], [2.92, 5.79, 46.22], [2.91, 7.9, 45.0], [0.97, 5.79, 43.62], [2.91, 7.9, 41.88], [0.97, 5.79, 40.54], [0.97, 7.9, 39.35], [2.91, 5.79, 39.3], [2.91, 7.9, 38.11], [0.97, 5.79, 36.77], [2.91, 7.9, 35.03], [1.02, 5.76, 33.68], [0.97, 7.9, 32.56], [2.97, 5.77, 32.43], [2.9, 7.92, 31.33], [1.21, 5.86, 29.95]], "largest_force_eV_per_A": 0.015}, "notes_on_the_results": {"warnings": ["The comparison with measurements had no search of the whole zone, and took every spin–orbit shift from r²SCAN, so it doesn't test how the edges of Bi₂O₂Se are found here."], "why_null": "Values of lattice_lengths_A and fit that aren't known to be sound are left out."}, "run_times": ["structure search with the learned potential PET-MAD and D3 (152 atoms): 161 s on 16 vCPUs (AMD EPYC).", "r²SCAN+rVV10 potentials and edges of a bulk crystal in our DFT code, 2 runs (5 to 6 atoms): 5 to 6 s each on 16 vCPUs (AMD EPYC).", "HSE06 band edges of a bulk crystal in our DFT code (5 atoms): 6 s on 16 vCPUs (AMD EPYC).", "HSE06 band edges of a bulk crystal in our DFT code (6 atoms): 62 s on 16 vCPUs (AMD EPYC).", "r²SCAN+rVV10 relaxation of a slab in our DFT code, 3 runs (72 to 152 atoms): 150 to 711 s each on 16 vCPUs (Intel Xeon).", "r²SCAN+rVV10 single point of a slab in our DFT code, 3 runs (72 to 152 atoms): 76 to 557 s each on 16 vCPUs (Intel Xeon).", "HSE06 band edges of Bi₂O₂Se, at listed points and over the zone, in our DFT code (5 atoms): 14 s on 16 vCPUs (AMD EPYC).", "HSE06 band edges of Bi₂O₂Se over the zone, without and with spin–orbit coupling, each started from r²SCAN, in our DFT code (5 atoms): 34 s on 16 vCPUs (Intel Xeon).", "HSE06 band edges of PrOCl, at listed points and over the zone, in our DFT code (6 atoms): 13 s on 16 vCPUs (AMD EPYC)."]}